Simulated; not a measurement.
{"material": "P6₃mc MoN(10-10) on F-43m SiGe(110)", "family": "metals on semiconductors and insulators", "design": {"substrate": "SiGe", "film": "MoN", "fit": 1}, "method": "One abrupt interface between two stoichiometric slabs in vacuum, at 0 K, with the film strained to the substrate. Indices are on the axes of each space group's standard setting. Each crystal was relaxed beforehand in r²SCAN+rVV10 in VASP. The learned potential PET-MAD ranked its faces and endings, and with D3 chose the arrangement, and but for magnetic metals and some other magnets set the film's thinning and inner displacements and each slab's far face, which DFT holds as they are. r²SCAN+rVV10 in our DFT code (PAW, 480 eV, dipole correction) relaxed up to 6 Å on each side of the interface, and the same atoms of each slab alone, for up to three pairs of endings. The values are those of the pair with the highest work of separation less the cost of its two cuts, which is the potential's less what the bare slabs gain in DFT. Band edges are those of the unstrained bulk crystals in HSE06, plus any spin–orbit shift from r²SCAN in VASP, lined up by the atoms' potentials in each slab's middle, and followed to the interface along any field there.", "check_against_measurements": {"summary": "The barriers were compared with published measurements on 249 pairs, whatever face was measured and with a pair's two barriers related by its measured gap, and were 0.45 eV off for electrons and 0.53 for holes (root mean square), with the largest misses on wide gaps. Their differences between two substrates under one metal beat predicting none, though for electrons only narrowly without the gaps of over 5 eV, but those between two metals on one substrate didn't: they were 0.44 eV off against 0.38, though 70% of those measured at 0.2 eV or more had the right sign. The works were compared with those of 62 pairs, mostly from liquid drops on ceramics or glass and then raised by 28% (the median by which the solid metals' calculated surface energies exceed their liquids' measured surface tensions), and were 0.76 J/m² too high on average, most of all on nitrides, SiC and diamond, and their differences were worse than predicting none (1.04 against 0.54 J/m²). The dipole is unchecked. Where two metals' barriers were calculated to differ by 0.65 eV or more, the measured difference was typically a third of that, so a ranking of metals is the calculation's, and may not hold in real contacts. The 25 electron barriers that were calculated at 0.6 eV or less, with 1.5 eV or more for holes, were 0.5 eV too low on average. About a fifth of the library was added after this comparison: most of its magnets, ordered alloys and semimetals, every crystal of over 24 atoms, and those with Pr, Nd or a noble gas. Eleven electron barriers with those metals, seven of them Cr's, were then 0.77 eV off, or 0.43 without Cr on BN, which was 2.2 eV too low. Three more were stopped unfinished.", "properties": {"electron barrier": {"bar": "missed, with an error in a change of substrate of 0.63 eV, against a bar of 0.40 and 1.31 for predicting no change", "least_change_taken_as_resolved": "0.65 eV"}, "hole barrier": {"bar": "missed, with an error in a change of substrate of 0.80 eV, against a bar of 0.40 and 1.71 for predicting no change", "least_change_taken_as_resolved": "0.8 eV"}}, "failed": {"a barrier's change between two metals on one substrate": "an error of 0.44 eV, against a bar of 0.40 and 0.38 for predicting no change", "work of separation": "an error in a change of 1.04 J/m², against a bar of 0.45 and 0.54 for predicting no change"}}, "known_limit": "Against measurements of liquid metals on crystals with a gap, this method's works of separation did worse than predicting no change. They are those of ideal, clean faces, and can be many times the measured ones, above all on diamond, SiC and nitrides. Our DFT code often warns that a k-mesh, which is shifted off Γ, lacks the crystal's symmetry. For 107 bulk crystals with that warning, the HSE06 gaps were within 0.1 eV of VASP's. Its effect on the slabs is untested.", "warnings": ["Nothing tests how far the two crystals would react in time, or whether this interface could be grown. Other faces, endings or oxygen contents can give very different values."], "caution": "Some of these results are doubtful; see the notes after them.", "substrate": {"formula": "SiGe", "space_group": "F-43m", "lattice_lengths_A": [5.53, 5.53, 5.53], "face": "(110)", "cells_in_the_ending": 1, "outer_planes_before_relaxing": "SiGe, SiGe at 2.0 Å", "on_the_relaxed_bare_face": "each element's outermost atom lies at a depth of 0.0 Å for Ge and 0.8 Å for Si", "hse06_gap_eV": 1.01, "r2scan_rvv10_gap_without_spin_orbit_coupling_eV": 0.72, "spin_orbit_coupling_included": true, "bare_ionisation_energy_eV": 5.2, "bare_electron_affinity_eV": 4.2}, "film": {"formula": "MoN", "space_group": "P6_3mc", "lattice_lengths_A": [5.733, 5.733, 5.637], "face": "(10-10)", "cells_in_the_ending": 1, "outer_planes_before_relaxing": "N₂, Mo₄ at 0.8 Å, N₂ at 1.7 Å, N₂ at 2.5 Å", "on_the_relaxed_bare_face": "each element's outermost atom lies at a depth of 0.0 Å for N and 0.6 Å for Mo", "note": "The lattice lengths are the unstrained crystal's, and the bare levels the strained film's.", "bare_work_function_eV": 4.56}, "fit": "2 cells of MoN(10-10) on 3 of SiGe(110), with [0001] along [001], in 64.9 Å² and 174 atoms; the film is strained by +2.3% and −1.9% in the plane and +0.1% along its normal", "values": {"electron_barrier_eV": 0.56, "hole_barrier_eV": 0.45, "work_of_separation_J_per_m2": 2.85, "shortest_distance_across_A": 1.77, "interface_dipole_eV": -0.19}, "standard_errors": {"work_of_separation_J_per_m2": 0.05, "electron_barrier_eV": 0.03, "hole_barrier_eV": 0.03, "interface_dipole_eV": 0.14}, "definitions": {"electron_barrier_eV": "The substrate's conduction edge less the Fermi level.", "hole_barrier_eV": "The Fermi level less the substrate's valence edge.", "work_of_separation_J_per_m2": "The energy to part the interface into two relaxed slabs, with the film still strained.", "shortest_distance_across_A": "The shortest distance between an atom of the substrate and one of the film.", "interface_dipole_eV": "How far joining raises the film's levels against the substrate's, from where a common vacuum level puts them.", "standard_errors": "Rough allowances for tied endings, a field in a slab, charge in r²SCAN's bands or a semimetal's gap on the k-mesh. They aren't statistical, and leave out the method's own error."}, "search": ["the learned potential PET-MAD, with D3's dispersion, relaxed 32 placings of 2 pairs of endings, and has a work of separation of 2.85 J/m² for this one", "SiGe ends, before relaxing and in one cell of its face, in SiGe, SiGe at 2.0 Å", "MoN ends, before relaxing and in one cell of its face, in N₂, Mo₄ at 0.8 Å, N₂ at 1.7 Å, N₂ at 2.5 Å", "the far face of SiGe, away from the interface, is capped with hydrogen, which the count of atoms includes"], "other_endings": ["in the same DFT with MoN ending in another arrangement of the same planes, which ranks 0.06 J/m² behind: electron barrier 0.50 eV, hole barrier 0.51 eV, dipole +0.09 eV and work of separation 2.74 J/m², with a bare work function of 4.78 eV for MoN and N–Si nearest across (its joined cell's furthest atom, of Si, moved 0.37 Å; less sure, for states deep in a bare slab's gap)", "another pair of endings ties with the first, in this ranking or in the potential's alone, so its values could have come first"], "bonding": "shortest distance across 1.77 Å (N–Si, the film's atom first); contacts within 1.17 times their covalent radii and 0.7 Å of both atoms' shortest: N–Si 4.6 per nm² at 1.77–1.78 Å, Mo–Si 1.5 per nm² at 2.45 Å, Mo–Ge 10.8 per nm² at 2.68–2.80 Å", "structure": {"cell_A": [[0.0, 5.53, 0.0], [-11.732, 0.0, 0.0], [0.0, 0.0, 51.2]], "symbols": "Ge Si Ge Si Ge Si Ge Si Ge Si Ge Si Ge Si Ge Si Ge Si Ge Si Ge Si Ge Si H H Ge Si Ge Si Ge Si Ge Si Ge Si Ge Si Ge Si Ge Si Ge Si Ge Si Ge Si Ge Si H H Ge Si Ge Si Ge Si Ge Si Ge Si Ge Si Ge Si Ge Si Ge Si Ge Si Ge Si Ge Si H H N N Mo Mo Mo Mo N N N N Mo Mo Mo Mo N N N N Mo Mo Mo Mo N N N N Mo Mo Mo Mo N N N N Mo Mo Mo Mo N N N N Mo Mo Mo Mo N N N N Mo Mo Mo Mo N N N N Mo Mo Mo Mo N N N N Mo Mo Mo Mo N N N N Mo Mo Mo Mo N N N N Mo Mo Mo Mo N N N N Mo Mo Mo Mo N N", "substrate_atoms": 78, "positions_from_the_learned_potential_A": [[-5.86, 2.75, 7.87], [-3.9, 1.4, 7.86], [-7.81, 0.0, 9.79], [-5.86, 4.15, 9.79], [-5.86, 2.77, 11.75], [-7.82, 1.38, 11.74], [-7.82, 0.0, 13.7], [-5.87, 4.15, 13.7], [-5.87, 2.77, 15.65], [-7.82, 1.38, 15.65], [-7.82, 5.53, 17.61], [-5.87, 4.15, 17.61], [-5.87, 2.77, 19.57], [-7.82, 1.38, 19.57], [-7.82, 0.0, 21.52], [-5.87, 4.15, 21.52], [-5.87, 2.77, 23.48], [-7.82, 1.38, 23.48], [-7.8, 5.51, 25.4], [-5.84, 4.14, 25.44], [-5.88, 2.74, 27.39], [-7.86, 1.41, 27.29], [-7.87, 0.25, 29.32], [-6.19, 4.11, 29.31], [-5.86, 3.64, 6.62], [-3.9, 0.52, 6.65], [-1.95, 2.75, 7.87], [-11.72, 1.4, 7.86], [-3.9, 0.0, 9.79], [-1.95, 4.15, 9.79], [-1.95, 2.77, 11.75], [-3.91, 1.38, 11.74], [-3.91, 0.0, 13.7], [-1.96, 4.15, 13.7], [-1.96, 2.77, 15.65], [-3.91, 1.38, 15.65], [-3.91, 5.53, 17.61], [-1.96, 4.15, 17.61], [-1.96, 2.77, 19.57], [-3.91, 1.38, 19.57], [-3.91, 0.0, 21.52], [-1.96, 4.15, 21.52], [-1.96, 2.77, 23.48], [-3.91, 1.38, 23.48], [-3.91, 0.02, 25.48], [-1.98, 4.11, 25.47], [-1.97, 2.72, 27.44], [-3.95, 1.35, 27.51], [-4.09, 0.21, 29.66], [-1.49, 4.08, 29.35], [-1.95, 3.64, 6.62], [-11.72, 0.52, 6.65], [-9.77, 2.75, 7.87], [-7.81, 1.4, 7.86], [-11.72, 0.0, 9.79], [-9.77, 4.15, 9.79], [-9.77, 2.77, 11.75], [-11.73, 1.38, 11.74], [0.0, 0.0, 13.7], [-9.78, 4.15, 13.7], [-9.78, 2.77, 15.65], [0.0, 1.38, 15.65], [0.0, 5.53, 17.61], [-9.78, 4.15, 17.61], [-9.78, 2.77, 19.57], [0.0, 1.38, 19.57], [0.0, 0.0, 21.52], [-9.78, 4.15, 21.52], [-9.78, 2.77, 23.48], [0.0, 1.38, 23.48], [-0.03, 5.51, 25.41], [-9.78, 4.19, 25.38], [-9.77, 2.79, 27.27], [-11.7, 1.42, 27.31], [-11.52, 0.21, 29.31], [-9.72, 4.06, 29.29], [-9.77, 3.64, 6.62], [-7.81, 0.52, 6.65], [-8.11, 0.21, 44.58], [-11.04, 0.39, 44.58], [-6.5, 4.54, 43.87], [-9.69, 4.51, 43.83], [-9.44, 1.6, 43.87], [-6.76, 1.62, 43.84], [-8.11, 3.15, 43.26], [-11.05, 2.99, 43.26], [-6.68, 0.24, 42.26], [-9.61, 0.37, 42.26], [-8.06, 1.74, 41.59], [-11.16, 1.68, 41.43], [-11.0, 4.4, 41.59], [-8.23, 4.46, 41.44], [-6.68, 3.13, 40.68], [-9.61, 3.01, 40.68], [-5.22, 0.16, 39.83], [-8.15, 0.44, 39.83], [-9.45, 4.44, 39.02], [-6.85, 4.46, 38.99], [-6.51, 1.7, 39.01], [-9.78, 1.67, 39.0], [-5.2, 3.22, 38.19], [-8.15, 2.91, 38.19], [-9.63, 0.25, 37.34], [-6.7, 0.35, 37.32], [-11.03, 1.7, 36.66], [-8.23, 1.66, 36.38], [-8.13, 4.43, 36.67], [-11.13, 4.47, 36.37], [-9.62, 3.12, 35.68], [-6.7, 3.01, 35.71], [-8.18, 0.17, 34.84], [-11.08, 0.44, 34.84], [-6.57, 4.44, 34.08], [-9.75, 4.48, 33.95], [-9.47, 1.7, 34.04], [-6.84, 1.65, 33.98], [-8.14, 3.19, 33.21], [-11.08, 2.95, 33.22], [-6.75, 0.2, 32.36], [-9.72, 0.43, 32.31], [-8.05, 1.69, 31.58], [-11.39, 1.66, 31.54], [-11.06, 4.43, 31.67], [-8.39, 4.48, 31.57], [-6.71, 3.19, 30.74], [-9.74, 2.99, 30.73], [-2.24, 0.21, 44.58], [-5.17, 0.39, 44.58], [-0.64, 4.54, 43.87], [-3.83, 4.51, 43.83], [-3.58, 1.6, 43.87], [-0.9, 1.62, 43.84], [-2.25, 3.15, 43.26], [-5.18, 2.99, 43.26], [-0.81, 0.24, 42.26], [-3.74, 0.37, 42.26], [-2.19, 1.74, 41.59], [-5.29, 1.68, 41.43], [-5.13, 4.4, 41.59], [-2.36, 4.46, 41.44], [-0.81, 3.13, 40.68], [-3.74, 3.01, 40.68], [-11.09, 0.16, 39.83], [-2.28, 0.44, 39.83], [-3.59, 4.44, 39.02], [-0.98, 4.46, 38.99], [-0.65, 1.7, 39.01], [-3.91, 1.67, 39.0], [-11.07, 3.22, 38.19], [-2.29, 2.91, 38.19], [-3.77, 0.25, 37.34], [-0.83, 0.35, 37.32], [-5.16, 1.7, 36.66], [-2.36, 1.66, 36.38], [-2.27, 4.43, 36.67], [-5.26, 4.47, 36.37], [-3.75, 3.1, 35.74], [-0.82, 3.0, 35.71], [-2.29, 0.17, 34.87], [-5.25, 0.45, 34.87], [-0.68, 4.43, 34.09], [-3.92, 4.46, 34.09], [-3.61, 1.7, 34.09], [-0.94, 1.64, 33.95], [-2.29, 3.21, 33.26], [-5.22, 2.93, 33.29], [-0.96, 0.17, 32.34], [-3.84, 0.36, 32.46], [-2.29, 1.73, 31.7], [-5.4, 1.68, 31.55], [-5.16, 4.39, 31.73], [-2.6, 4.47, 31.48], [-0.94, 3.15, 30.76], [-3.84, 2.9, 30.96]], "relaxed_positions_A": [[-5.86, 2.75, 7.87], [-3.9, 1.4, 7.86], [-7.81, 0.0, 9.79], [-5.86, 4.15, 9.79], [-5.86, 2.77, 11.75], [-7.82, 1.38, 11.74], [-7.82, 0.0, 13.7], [-5.87, 4.15, 13.7], [-5.87, 2.77, 15.65], [-7.82, 1.38, 15.65], [-7.82, 5.53, 17.61], [-5.87, 4.15, 17.61], [-5.87, 2.77, 19.57], [-7.82, 1.38, 19.57], [-7.82, 0.0, 21.52], [-5.87, 4.15, 21.52], [-5.87, 2.77, 23.48], [-7.82, 1.38, 23.48], [-7.81, 5.51, 25.39], [-5.85, 4.13, 25.43], [-5.88, 2.73, 27.37], [-7.87, 1.4, 27.29], [-7.86, 0.24, 29.34], [-6.14, 4.13, 29.28], [-5.86, 3.64, 6.62], [-3.9, 0.52, 6.65], [-1.95, 2.75, 7.87], [-11.72, 1.4, 7.86], [-3.9, 0.0, 9.79], [-1.95, 4.15, 9.79], [-1.95, 2.77, 11.75], [-3.91, 1.38, 11.74], [-3.91, 0.0, 13.7], [-1.96, 4.15, 13.7], [-1.96, 2.77, 15.65], [-3.91, 1.38, 15.65], [-3.91, 5.53, 17.61], [-1.96, 4.15, 17.61], [-1.96, 2.77, 19.57], [-3.91, 1.38, 19.57], [-3.91, 0.0, 21.52], [-1.96, 4.15, 21.52], [-1.96, 2.77, 23.48], [-3.91, 1.38, 23.48], [-3.91, 0.0, 25.48], [-1.97, 4.11, 25.47], [-1.97, 2.7, 27.44], [-3.96, 1.32, 27.52], [-4.15, 0.17, 29.64], [-1.44, 4.06, 29.33], [-1.95, 3.64, 6.62], [-11.72, 0.52, 6.65], [-9.77, 2.75, 7.87], [-7.81, 1.4, 7.86], [-11.72, 0.0, 9.79], [-9.77, 4.15, 9.79], [-9.77, 2.77, 11.75], [-11.73, 1.38, 11.74], [0.0, 0.0, 13.7], [-9.78, 4.15, 13.7], [-9.78, 2.77, 15.65], [0.0, 1.38, 15.65], [0.0, 5.53, 17.61], [-9.78, 4.15, 17.61], [-9.78, 2.77, 19.57], [0.0, 1.38, 19.57], [0.0, 0.0, 21.52], [-9.78, 4.15, 21.52], [-9.78, 2.77, 23.48], [0.0, 1.38, 23.48], [-0.02, 5.51, 25.41], [-9.78, 4.19, 25.38], [-9.76, 2.81, 27.28], [-11.68, 1.41, 27.31], [-11.51, 0.2, 29.34], [-9.69, 4.08, 29.3], [-9.77, 3.64, 6.62], [-7.81, 0.52, 6.65], [-8.13, 0.25, 44.63], [-11.06, 0.44, 44.63], [-6.52, 4.58, 43.91], [-9.71, 4.56, 43.88], [-9.46, 1.64, 43.92], [-6.78, 1.66, 43.89], [-8.13, 3.19, 43.31], [-11.06, 3.03, 43.3], [-6.69, 0.28, 42.31], [-9.63, 0.41, 42.31], [-8.08, 1.78, 41.63], [-11.17, 1.72, 41.48], [-11.02, 4.45, 41.63], [-8.24, 4.5, 41.48], [-6.69, 3.17, 40.72], [-9.63, 3.05, 40.73], [-5.24, 0.21, 39.88], [-8.16, 0.48, 39.88], [-9.47, 4.49, 39.06], [-6.86, 4.5, 39.03], [-6.53, 1.74, 39.05], [-9.79, 1.72, 39.05], [-5.22, 3.27, 38.23], [-8.17, 2.96, 38.23], [-9.65, 0.3, 37.39], [-6.71, 0.39, 37.37], [-11.04, 1.75, 36.71], [-8.24, 1.7, 36.43], [-8.15, 4.47, 36.72], [-11.15, 4.51, 36.42], [-9.65, 3.16, 35.72], [-6.71, 3.07, 35.76], [-8.18, 0.21, 34.88], [-11.07, 0.47, 34.87], [-6.59, 4.5, 34.08], [-9.75, 4.51, 33.98], [-9.49, 1.73, 34.06], [-6.86, 1.73, 34.05], [-8.15, 3.2, 33.23], [-11.09, 3.01, 33.25], [-6.75, 0.29, 32.4], [-9.69, 0.47, 32.36], [-8.02, 1.75, 31.59], [-11.38, 1.69, 31.6], [-11.05, 4.47, 31.7], [-8.37, 4.53, 31.65], [-6.67, 3.24, 30.73], [-9.69, 3.04, 30.74], [-2.26, 0.25, 44.63], [-5.19, 0.44, 44.63], [-0.65, 4.58, 43.91], [-3.84, 4.56, 43.88], [-3.59, 1.64, 43.92], [-0.91, 1.66, 43.89], [-2.26, 3.19, 43.31], [-5.2, 3.03, 43.3], [-0.83, 0.28, 42.31], [-3.76, 0.41, 42.31], [-2.21, 1.78, 41.63], [-5.31, 1.72, 41.48], [-5.15, 4.45, 41.63], [-2.38, 4.5, 41.48], [-0.83, 3.17, 40.72], [-3.76, 3.05, 40.73], [-11.1, 0.21, 39.88], [-2.3, 0.48, 39.88], [-3.6, 4.49, 39.06], [-1.0, 4.5, 39.03], [-0.66, 1.74, 39.05], [-3.93, 1.72, 39.05], [-11.08, 3.27, 38.23], [-2.3, 2.96, 38.23], [-3.78, 0.3, 37.39], [-0.84, 0.39, 37.37], [-5.17, 1.75, 36.71], [-2.38, 1.7, 36.43], [-2.28, 4.47, 36.72], [-5.28, 4.51, 36.42], [-3.77, 3.14, 35.77], [-0.85, 3.06, 35.75], [-2.29, 0.21, 34.91], [-5.25, 0.49, 34.9], [-0.68, 4.48, 34.1], [-3.93, 4.5, 34.12], [-3.6, 1.73, 34.11], [-0.94, 1.7, 34.0], [-2.29, 3.23, 33.3], [-5.23, 2.98, 33.33], [-0.95, 0.22, 32.4], [-3.82, 0.4, 32.49], [-2.27, 1.75, 31.75], [-5.4, 1.77, 31.56], [-5.19, 4.48, 31.81], [-2.59, 4.49, 31.45], [-0.91, 3.16, 30.76], [-3.83, 2.99, 31.04]], "largest_force_eV_per_A": 0.073}, "notes_on_the_results": {"warnings": ["Alone, the slab of SiGe has states deep in its gap, as a face that isn't fully reconstructed does. Its bare levels, the dipole and the work may therefore be far from a real surface's, and so may the line-up where the crystals hardly bond."]}, "run_times": ["structure search with the learned potential PET-MAD and D3 (174 atoms): 423 s on 16 vCPUs (AMD EPYC).", "r²SCAN+rVV10 potentials and edges of a bulk crystal in our DFT code (2 atoms): 3 s on 16 vCPUs (AMD EPYC).", "HSE06 band edges of a bulk crystal in our DFT code (2 atoms): 4 s on 16 vCPUs (AMD EPYC).", "r²SCAN+rVV10 relaxation of a slab in our DFT code, 5 runs (78 to 174 atoms): 96 to 1,364 s each on 16 vCPUs (AMD EPYC, Intel Xeon).", "r²SCAN+rVV10 single point of a slab in our DFT code, 2 runs (174 atoms): 255 to 377 s each on 60 vCPUs (AMD EPYC).", "r²SCAN+rVV10 single point of a slab in our DFT code, 3 runs (78 to 96 atoms): 66 to 125 s each on 16 vCPUs (AMD EPYC, Intel Xeon)."]}